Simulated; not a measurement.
{"material": "Fm-3m AgCl(100) on P4/nmm LaOF(001)", "family": "junctions of semiconductors and insulators", "design": {"substrate": "LaOF", "film": "AgCl", "fit": 1}, "method": "One abrupt interface between two stoichiometric slabs in vacuum, at 0 K, with the film strained to the substrate. Indices are on the axes of each space group's standard setting. Each crystal was relaxed beforehand in r²SCAN+rVV10 in VASP. The learned potential PET-MAD ranked its faces and endings, and with D3 chose the arrangement, and but for magnetic metals and some other magnets set the film's thinning and inner displacements and each slab's far face, which DFT holds as they are. r²SCAN+rVV10 in our DFT code (PAW, 480 eV, dipole correction) relaxed up to 6 Å on each side of the interface, and the same atoms of each slab alone, for up to three pairs of endings. The values are those of the pair with the highest work of separation less the cost of its two cuts, which is the potential's less what the bare slabs gain in DFT. Band edges are those of the unstrained bulk crystals in HSE06, plus any spin–orbit shift from r²SCAN in VASP, lined up by the atoms' potentials in each slab's middle, and followed to the interface along any field there.", "check_against_measurements": {"summary": "The valence offsets were compared with published measurements on 103 pairs, whatever face was measured, and the conduction offsets on 40, many of them derived from measured gaps. They were 0.91 and 0.93 eV off (root mean square). Half of the valence offsets were within 0.38 eV, but 19 missed by over 1 eV, and the worst by 3.9 eV. Sorted afterwards, those with a face that is said to be made neutral by a partly filled plane, or with a warning of a field, did no better than predicting no change, and those with a gap of over 6 eV were about 1.2 eV off. The work and the dipole are unchecked. About a fifth of the library was added after this comparison: most of its magnets, ordered alloys and semimetals, every crystal of over 24 atoms, and those with Pr, Nd or a noble gas.", "properties": {"valence offset": {"bar": "missed, with a mean error in a change of 0.92 eV, against a bar of 0.35 and 1.76 for predicting no change", "least_change_taken_as_resolved": "0.95 eV"}, "conduction offset": {"bar": "missed, with a mean error in a change of 0.70 eV, against a bar of 0.35 and 1.42 for predicting no change", "least_change_taken_as_resolved": "0.95 eV"}}}, "known_limit": "Our DFT code often warns that a k-mesh, which is shifted off Γ, lacks the crystal's symmetry. For 107 bulk crystals with that warning, the HSE06 gaps were within 0.1 eV of VASP's. Its effect on the slabs is untested.", "warnings": ["Nothing tests how far the two crystals would react in time, or whether this interface could be grown. Other faces, endings or oxygen contents can give very different values."], "caution": "Some of these results are doubtful; see the notes after them.", "substrate": {"formula": "LaOF", "space_group": "P4/nmm", "lattice_lengths_A": [4.059, 4.059, 5.797], "face": "(001)", "cells_in_the_ending": 1, "outer_planes_before_relaxing": "F, La at 1.6 Å, O₂ at 2.9 Å (the cut goes through a plane of F₂, and leaves it partly filled, with F)", "on_the_relaxed_bare_face": "each element's outermost atom lies at a depth of 0.0 Å for F, 1.3 Å for La and 2.5 Å for O", "hse06_gap_eV": 6.39, "r2scan_rvv10_gap_without_spin_orbit_coupling_eV": 5.02, "spin_orbit_coupling_included": true, "bare_ionisation_energy_eV": 7.66, "bare_electron_affinity_eV": 1.27}, "film": {"formula": "AgCl", "space_group": "Fm-3m", "lattice_lengths_A": [5.502, 5.502, 5.502], "face": "(100)", "cells_in_the_ending": 1, "outer_planes_before_relaxing": "AgCl, AgCl at 2.8 Å", "on_the_relaxed_bare_face": "each element's outermost atom lies at a depth of 0.0 Å for Cl and 0.4 Å for Ag", "note": "The lattice lengths are the unstrained crystal's, and the bare levels the strained film's.", "hse06_gap_eV": 2.36, "r2scan_rvv10_gap_without_spin_orbit_coupling_eV": 1.42, "spin_orbit_coupling_included": true, "bare_ionisation_energy_eV": 6.51, "bare_electron_affinity_eV": 4.15}, "fit": "1 cell of AgCl(100) on 1 of LaOF(001), with [01-1] along [100], in 16.5 Å² and 40 atoms; the film is strained by +4.3% and +4.3% in the plane and −3.8% along its normal", "values": {"valence_offset_eV": 0.51, "conduction_offset_eV": -3.52, "work_of_separation_J_per_m2": 0.86, "shortest_distance_across_A": 2.31, "interface_dipole_eV": -0.64, "alignment": "straddling (type I), with the lower conduction edge in AgCl and the higher valence edge in AgCl"}, "standard_errors": {}, "definitions": {"valence_offset_eV": "The film's valence edge less the substrate's.", "conduction_offset_eV": "The film's conduction edge less the substrate's.", "work_of_separation_J_per_m2": "The energy to part the interface into two relaxed slabs, with the film still strained.", "shortest_distance_across_A": "The shortest distance between an atom of the substrate and one of the film.", "interface_dipole_eV": "How far joining raises the film's levels against the substrate's, from where a common vacuum level puts them."}, "search": ["the learned potential PET-MAD, with D3's dispersion, relaxed 32 placings, and has a work of separation of 0.84 J/m² for this one", "LaOF ends, before relaxing and in one cell of its face, in F, La at 1.6 Å, O₂ at 2.9 Å (the cut goes through a plane of F₂, and leaves it partly filled, with F)", "AgCl ends, before relaxing and in one cell of its face, in AgCl, AgCl at 2.8 Å"], "other_endings": [], "bonding": "shortest distance across 2.31 Å (Ag–F, the film's atom first); contacts within 1.17 times their covalent radii and 0.7 Å of both atoms' shortest: Ag–F 6.1 per nm² at 2.31 Å, Cl–La 6.1 per nm² at 3.11 Å", "structure": {"cell_A": [[4.059, 0.0, 0.0], [0.0, 4.059, 0.0], [0.0, 0.0, 56.0]], "symbols": "F La O O La F F La O O La F F La O O La F F La O O La F Ag Cl Ag Cl Ag Cl Ag Cl Ag Cl Ag Cl Ag Cl Ag Cl", "substrate_atoms": 24, "positions_from_the_learned_potential_A": [[0.03, 4.06, 6.51], [4.06, 2.02, 7.87], [4.06, 0.0, 9.26], [2.03, 2.03, 9.02], [2.02, 4.06, 10.4], [0.0, 0.0, 12.06], [2.03, 2.03, 12.06], [0.0, 2.03, 13.71], [0.0, 0.0, 14.96], [2.03, 2.03, 14.96], [2.03, 0.0, 16.22], [0.0, 0.0, 17.86], [2.03, 2.03, 17.86], [0.0, 2.03, 19.5], [0.0, 0.0, 20.76], [2.03, 2.03, 20.76], [2.03, 0.0, 22.01], [0.0, 0.0, 23.66], [2.03, 2.03, 23.66], [4.04, 2.03, 25.33], [4.02, 0.0, 26.63], [2.03, 2.03, 26.5], [1.95, 4.06, 27.82], [0.86, 2.03, 28.94], [3.72, 0.03, 49.31], [1.68, 2.06, 49.49], [1.68, 2.05, 46.8], [3.71, 0.02, 46.69], [3.7, 0.01, 44.08], [1.67, 2.04, 44.08], [1.67, 2.04, 41.43], [3.7, 0.01, 41.43], [3.7, 0.01, 38.78], [1.67, 2.04, 38.78], [1.67, 2.04, 36.13], [3.7, 0.01, 36.13], [3.76, 4.04, 33.36], [1.72, 2.03, 33.54], [0.53, 1.99, 31.26], [2.83, 4.05, 30.76]], "relaxed_positions_A": [[0.03, 4.06, 6.51], [4.06, 2.02, 7.87], [4.06, 0.0, 9.26], [2.03, 2.03, 9.02], [2.02, 4.06, 10.4], [0.0, 0.0, 12.06], [2.03, 2.03, 12.06], [0.0, 2.03, 13.71], [0.0, 0.0, 14.96], [2.03, 2.03, 14.96], [2.03, 0.0, 16.22], [0.0, 0.0, 17.86], [2.03, 2.03, 17.86], [0.0, 2.03, 19.5], [0.0, 0.0, 20.76], [2.03, 2.03, 20.76], [2.03, 0.0, 22.01], [0.0, 0.0, 23.66], [2.03, 2.03, 23.66], [4.05, 2.03, 25.31], [4.03, -0.0, 26.62], [2.04, 2.03, 26.49], [1.96, 4.06, 27.81], [0.91, 2.03, 28.95], [3.72, 0.02, 49.29], [1.68, 2.06, 49.47], [1.69, 2.04, 46.79], [3.71, 0.02, 46.67], [3.7, 0.0, 44.06], [1.67, 2.03, 44.06], [1.67, 2.03, 41.41], [3.7, 0.0, 41.41], [3.7, 0.0, 38.76], [1.67, 2.03, 38.76], [1.67, 2.03, 36.12], [3.7, 0.0, 36.12], [3.7, 4.06, 33.37], [1.69, 2.03, 33.54], [0.56, 2.02, 31.24], [2.88, 4.05, 30.78]], "largest_force_eV_per_A": 0.059}, "notes_on_the_results": {"warnings": ["LaOF's bare levels, and so the dipole, are those of its partly filled plane, and may be far from a real surface's. So may the line-up, where the crystals hardly bond.", "The joined cell has rearranged, moving an atom of F in LaOF by 1.2 Å, and another search could end elsewhere."]}, "run_times": ["structure search with the learned potential PET-MAD and D3 (40 atoms): 67 s on 16 vCPUs (AMD EPYC).", "r²SCAN+rVV10 potentials and edges of a bulk crystal in our DFT code, 2 runs (2 to 6 atoms): 4 to 7 s each on 16 vCPUs (AMD EPYC, Intel Xeon).", "HSE06 band edges of a bulk crystal in our DFT code, 2 runs (2 to 6 atoms): 8 to 9 s each on 16 vCPUs (AMD EPYC, Intel Xeon).", "r²SCAN+rVV10 relaxation of a slab in our DFT code, 3 runs (16 to 40 atoms): 23 to 156 s each on 16 vCPUs (AMD EPYC, Intel Xeon).", "r²SCAN+rVV10 single point of a slab in our DFT code, 3 runs (16 to 40 atoms): 14 to 64 s each on 16 vCPUs (AMD EPYC, Intel Xeon)."]}